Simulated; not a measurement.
{"formula": "FrCu3S2", "space_group": "P-3m1", "property": "relaxed structure and formation energy", "method": {"name": "r²SCAN+rVV10", "program": "dft", "known_error": "On compounds with a large volume per atom in our tests, it missed measured formation enthalpies by 0.06 eV per atom and volumes by 1.7% on average."}, "notes": ["A learned potential took the relaxation's first steps, and DFT finished it. No distortion of lower symmetry was looked for, except any that an order of spins or orbitals brings, so the crystal may be unstable against one.", "The values with spin–orbit coupling rest on a further run, with no atom moved. All the others leave it out.", "The hull is built from a list of measured and predicted phases of these elements, in the same method. Most of those were relaxed by a learned potential and then loosely by DFT, which in a few left the potential's cell as it was.", "The formation energy is relative to bcc Fr (a calculated form, as the solid has never been made), fcc Cu and orthorhombic S₈.", "Nearly all the compounds of Fr from which the hull is built are copies of like elements' compounds, so a missing competing phase is likelier than usual.", "Francium has no stable isotope, so this crystal is radioactive.", "r²SCAN+rVV10 puts Cu's and Ag's filled d levels too high, so such a compound's gap is typically 0.6 to 1.1 eV too narrow, and can close."], "values": {"formation_energy_eV_per_atom": -0.563, "energy_above_hull_meV_per_atom": 11, "band_gap_eV": 1.68, "gap_is_direct": false, "least_direct_gap_eV": 1.88, "density_g_per_cm3": 4.85, "volume_Å3_per_atom": 27.25, "magnetic_order": "none", "formation_energy_with_spin_orbit_eV_per_atom": -0.563, "band_gap_with_spin_orbit_eV": 1.67, "least_direct_gap_with_spin_orbit_eV": 1.87, "dimensions_of_bonding": 3, "is_polar": false, "nearest_neighbours_Å": {"Cu–S": 2.16, "Fr–S": 3.57}, "neighbours": {"Fr": "6 S at 3.57 Å [FrS₆ octahedron, angles 84 to 96°]", "Cu": "2 S at 2.16 Å (180° apart) and 4 Cu at 2.66 Å", "S": "3 Cu at 2.16 Å and 3 Fr at 3.57 Å [SCu₃Fr₃ octahedron, angles 76 to 96°]"}, "lowest_mixture_of_other_formulas": [{"formula": "FrCu2S2", "space_group": "I4/mmm", "share_of_atoms": 0.833, "formation_energy_eV_per_atom": -0.689, "structure_is_by_analogy": true}, {"formula": "Cu", "share_of_atoms": 0.167}], "energy_above_that_mixture_meV_per_atom": 11}, "structure": {"cell": {"a": 5.321, "c": 6.667}, "sites": [["Fr", "1a", 0, 0, 0], ["Cu", "3f", 0.5, 0, 0.5], ["S", "2d", "1/3", "2/3", 0.2732]], "relaxed_in": "r²SCAN+rVV10", "before_relaxation": {"source": "a guess, made by putting other elements into another crystal's structure, with its cell estimated from like compounds, by learned potentials and a fit to DFT's volumes", "space_group": "P-3m1", "cell": {"a": 5.396, "c": 6.581}, "sites": [["Fr", "1a", 0, 0, 0], ["Cu", "3f", 0.5, 0, 0.5], ["S", "2d", "1/3", "2/3", 0.2695]]}}, "notes_on_the_results": {"notes": ["Another structure of this formula, one built by analogy in space group C2/m, lies 6 meV per atom above the crystal.", "The relaxed crystal is itself among the listed phases, one built by analogy with a form of CsCu₃S₂.", "No moments survive from a start with parallel spins.", "The band gap is indirect, from A to M. The least direct gap lies at A."]}, "run_times": {"relaxation_and_ground_state": ["The learned potential PET-MAD, first guess at the structure, which DFT may not use (6 atoms): 11 s on 4 vCPUs (Intel Xeon).", "r²SCAN+rVV10 single point, 3 runs (6 atoms): from 10 s (36 k-points) to 39 s (288 k-points) on 4 vCPUs (Intel Xeon), summing to 79 s.", "r²SCAN+rVV10 relaxation (6 atoms, 4×4×4 k-mesh, 7 steps): 75 s on 4 vCPUs (Intel Xeon).", "r²SCAN+rVV10 single point with band energies, 2 runs (6 atoms, 72 k-points): 14 s (bands at 12 k-points) and 31 s (bands at 60 k-points) on 4 vCPUs (Intel Xeon).", "r²SCAN+rVV10+SOC single point with band energies (6 atoms, 36 k-points, bands at 9 k-points): 82 s on 4 vCPUs (Intel Xeon).", "Together these used 19 vCPU-minutes."]}}